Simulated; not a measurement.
{"material": "Pm-3m YPt₃(100) on P4/nmm CaHCl(001)", "family": "metals on semiconductors and insulators", "design": {"substrate": "CaHCl", "film": "YPt3", "fit": 1}, "method": "One abrupt interface between two stoichiometric slabs in vacuum, at 0 K, with the film strained to the substrate. Indices are on the axes of each space group's standard setting. Each crystal was relaxed beforehand in r²SCAN+rVV10 in VASP. The learned potential PET-MAD ranked its faces and endings, and with D3 chose the arrangement, and but for magnetic metals and some other magnets set the film's thinning and inner displacements and each slab's far face, which DFT holds as they are. r²SCAN+rVV10 in our DFT code (PAW, 480 eV, dipole correction) relaxed up to 6 Å on each side of the interface, and the same atoms of each slab alone, for up to three pairs of endings. The values are those of the pair with the highest work of separation less the cost of its two cuts, which is the potential's less what the bare slabs gain in DFT. Band edges are those of the unstrained bulk crystals in HSE06, plus any spin–orbit shift from r²SCAN in VASP, lined up by the atoms' potentials in each slab's middle, and followed to the interface along any field there.", "check_against_measurements": {"summary": "The barriers were compared with published measurements on 249 pairs, whatever face was measured and with a pair's two barriers related by its measured gap, and were 0.45 eV off for electrons and 0.53 for holes (root mean square), with the largest misses on wide gaps. Their differences between two substrates under one metal beat predicting none, though for electrons only narrowly without the gaps of over 5 eV, but those between two metals on one substrate didn't: they were 0.44 eV off against 0.38, though 70% of those measured at 0.2 eV or more had the right sign. The works were compared with those of 62 pairs, mostly from liquid drops on ceramics or glass and then raised by 28% (the median by which the solid metals' calculated surface energies exceed their liquids' measured surface tensions), and were 0.76 J/m² too high on average, most of all on nitrides, SiC and diamond, and their differences were worse than predicting none (1.04 against 0.54 J/m²). The dipole is unchecked. Where two metals' barriers were calculated to differ by 0.65 eV or more, the measured difference was typically a third of that, so a ranking of metals is the calculation's, and may not hold in real contacts. The 25 electron barriers that were calculated at 0.6 eV or less, with 1.5 eV or more for holes, were 0.5 eV too low on average. About a fifth of the library was added after this comparison: most of its magnets, ordered alloys and semimetals, every crystal of over 24 atoms, and those with Pr, Nd or a noble gas. Eleven electron barriers with those metals, seven of them Cr's, were then 0.77 eV off, or 0.43 without Cr on BN, which was 2.2 eV too low. Three more were stopped unfinished.", "properties": {"electron barrier": {"bar": "missed, with an error in a change of substrate of 0.63 eV, against a bar of 0.40 and 1.31 for predicting no change", "least_change_taken_as_resolved": "0.65 eV"}, "hole barrier": {"bar": "missed, with an error in a change of substrate of 0.80 eV, against a bar of 0.40 and 1.71 for predicting no change", "least_change_taken_as_resolved": "0.8 eV"}}, "failed": {"a barrier's change between two metals on one substrate": "an error of 0.44 eV, against a bar of 0.40 and 0.38 for predicting no change", "work of separation": "an error in a change of 1.04 J/m², against a bar of 0.45 and 0.54 for predicting no change"}}, "known_limit": "Against measurements of liquid metals on crystals with a gap, this method's works of separation did worse than predicting no change. They are those of ideal, clean faces, and can be many times the measured ones, above all on diamond, SiC and nitrides.", "warnings": ["Nothing tests whether the two crystals would react, or whether this interface could be grown. Other faces, endings or oxygen contents can give very different values."], "substrate": {"formula": "CaHCl", "space_group": "P4/nmm", "lattice_lengths_A": [3.808, 3.808, 6.808], "face": "(001)", "cells_in_the_ending": 1, "outer_planes_before_relaxing": "Cl, Ca at 1.1 Å, H₂ at 2.4 Å", "hse06_gap_eV": 4.92, "r2scan_rvv10_gap_without_spin_orbit_coupling_eV": 4.17, "spin_orbit_coupling_included": false, "bare_ionisation_energy_eV": 7.11, "bare_electron_affinity_eV": 2.19}, "film": {"formula": "YPt3", "space_group": "Pm-3m", "lattice_lengths_A": [4.088, 4.088, 4.088], "face": "(100)", "cells_in_the_ending": 1, "outer_planes_before_relaxing": "Pt₂, YPt at 2.0 Å", "note": "The lattice lengths are the unstrained crystal's, and the bare levels the strained film's.", "bare_work_function_eV": 5.31}, "fit": "4 cells of YPt₃(100) on 5 of CaHCl(001), with [001] along [120], in 72.5 Å² and 138 atoms; the film is strained by +4.1% and +4.1% in the plane and −4.2% along its normal", "values": {"electron_barrier_eV": 2.35, "hole_barrier_eV": 2.57, "work_of_separation_J_per_m2": 0.61, "shortest_distance_across_A": 2.55, "interface_dipole_eV": 0.77}, "standard_errors": {}, "definitions": {"electron_barrier_eV": "The substrate's conduction edge less the Fermi level.", "hole_barrier_eV": "The Fermi level less the substrate's valence edge.", "work_of_separation_J_per_m2": "The energy to part the interface into two relaxed slabs, with the film still strained.", "shortest_distance_across_A": "The shortest distance between an atom of the substrate and one of the film.", "interface_dipole_eV": "How far joining raises the film's levels against the substrate's, from where a common vacuum level puts them."}, "search": ["the learned potential PET-MAD, with D3's dispersion, relaxed 32 placings of 2 pairs of endings, and has a work of separation of 0.75 J/m² for this one", "CaHCl ends, before relaxing and in one cell of its face, in Cl, Ca at 1.1 Å, H₂ at 2.4 Å", "YPt₃ ends, before relaxing and in one cell of its face, in Pt₂, YPt at 2.0 Å"], "other_endings": ["in the same DFT with YPt₃ ending in YPt, Pt₂ at 2.0 Å, which ranks 0.18 J/m² behind: electron barrier 1.15 eV, hole barrier 3.77 eV, dipole +0.40 eV and work of separation 0.43 J/m² (its joined cell's furthest atom, of Ca, moved 0.49 Å)"], "bonding": "shortest distance across 2.55 Å (Pt–Cl, the film's atom first); contacts within 1.17 times their covalent radii and 0.7 Å of both atoms' shortest: Pt–Cl 5.5 per nm² at 2.55 Å, Pt–Ca 5.5 per nm² at 3.50–3.51 Å", "structure": {"cell_A": [[3.808, 7.615, 0.0], [-7.615, 3.808, 0.0], [0.0, 0.0, 44.8]], "symbols": "Cl Ca H H Ca Cl Cl Ca H H Ca Cl Cl Ca H H Ca Cl Cl Ca H H Ca Cl Cl Ca H H Ca Cl Cl Ca H H Ca Cl Cl Ca H H Ca Cl Cl Ca H H Ca Cl Cl Ca H H Ca Cl Cl Ca H H Ca Cl Cl Ca H H Ca Cl Cl Ca H H Ca Cl Cl Ca H H Ca Cl Cl Ca H H Ca Cl Cl Ca H H Ca Cl Y Pt Pt Pt Y Pt Pt Pt Y Pt Pt Pt Y Pt Pt Pt Y Pt Pt Pt Y Pt Pt Pt Y Pt Pt Pt Y Pt Pt Pt Y Pt Pt Pt Y Pt Pt Pt Y Pt Pt Pt Y Pt Pt Pt", "substrate_atoms": 90, "positions_from_the_learned_potential_A": [[-1.9, 3.81, 7.18], [-3.81, 5.71, 8.33], [-3.81, 3.81, 9.64], [-1.91, 5.71, 9.64], [-1.91, 3.81, 10.95], [-3.81, 5.71, 12.01], [-1.9, 3.81, 14.05], [-3.81, 5.71, 15.11], [-3.81, 3.81, 16.43], [-1.9, 5.71, 16.43], [-1.9, 3.81, 17.76], [-3.81, 5.71, 18.82], [-1.9, 3.81, 20.86], [-3.81, 5.7, 21.94], [-3.8, 3.79, 23.24], [-1.92, 5.7, 23.24], [-1.9, 3.81, 24.6], [-3.86, 5.66, 25.53], [-1.9, 7.62, 7.18], [-3.81, 9.52, 8.33], [-3.81, 7.62, 9.64], [-1.91, 9.52, 9.64], [-1.91, 7.62, 10.95], [-3.81, 9.52, 12.01], [-1.9, 7.62, 14.05], [-3.81, 9.52, 15.11], [-3.81, 7.62, 16.43], [-1.9, 9.52, 16.43], [-1.9, 7.62, 17.76], [-3.81, 9.52, 18.82], [-1.9, 7.62, 20.86], [-3.81, 9.52, 22.01], [-3.81, 7.57, 23.22], [-1.85, 9.51, 23.22], [-1.92, 7.6, 24.59], [-3.81, 9.52, 25.29], [-5.71, 3.81, 7.18], [0.0, 1.91, 8.33], [-0.0, 0.0, 9.64], [-5.71, 5.71, 9.64], [-5.71, 3.81, 10.95], [0.0, 1.9, 12.01], [-5.71, 3.81, 14.05], [0.0, 1.9, 15.11], [0.0, 0.0, 16.43], [-5.71, 5.71, 16.43], [-5.71, 3.81, 17.76], [0.0, 1.9, 18.82], [-5.71, 3.81, 20.86], [0.01, 1.92, 21.94], [0.01, 0.05, 23.22], [-5.71, 5.71, 23.23], [-5.7, 3.79, 24.6], [0.05, 1.94, 25.53], [1.91, 3.81, 7.18], [0.0, 5.71, 8.33], [-0.0, 3.81, 9.64], [1.9, 5.71, 9.64], [1.9, 3.81, 10.95], [-0.0, 5.71, 12.01], [1.9, 3.81, 14.05], [-0.0, 5.71, 15.11], [0.0, 3.81, 16.43], [1.9, 5.71, 16.43], [1.9, 3.81, 17.76], [-0.0, 5.71, 18.82], [1.9, 3.81, 20.86], [-0.01, 5.72, 21.94], [-0.01, 3.82, 23.25], [1.85, 5.72, 23.22], [1.89, 3.82, 24.6], [-0.04, 5.76, 25.54], [1.91, 7.62, 7.18], [-3.81, 1.91, 8.33], [-0.0, 7.62, 9.64], [-1.91, 1.91, 9.64], [1.9, 7.62, 10.95], [0.0, 9.52, 12.01], [1.9, 7.62, 14.05], [0.0, 9.52, 15.11], [0.0, 7.62, 16.43], [-1.9, 1.9, 16.43], [1.9, 7.62, 17.76], [0.0, 9.52, 18.82], [1.9, 7.62, 20.86], [-3.79, 1.9, 21.94], [0.0, 7.61, 23.23], [-1.88, 1.91, 23.24], [1.92, 7.63, 24.59], [0.05, 9.47, 25.53], [-3.81, 9.5, 37.62], [-4.75, 2.83, 37.35], [-6.66, 3.79, 35.59], [-1.9, 8.55, 35.59], [-3.81, 9.5, 33.6], [-4.75, 2.83, 33.59], [-6.67, 3.82, 31.66], [-1.86, 8.55, 31.66], [-3.81, 9.5, 29.8], [-4.71, 2.82, 29.72], [-6.57, 3.6, 27.83], [-2.1, 8.47, 27.83], [-5.71, 5.69, 37.62], [-2.85, 6.64, 37.35], [-4.75, 7.59, 35.59], [-3.81, 4.74, 35.59], [-5.71, 5.69, 33.6], [-2.85, 6.64, 33.59], [-4.75, 7.56, 31.67], [-3.81, 4.75, 31.65], [-5.72, 5.7, 29.61], [-2.88, 6.6, 29.72], [-4.84, 7.79, 27.83], [-3.93, 4.48, 27.76], [0.0, 7.6, 37.62], [-0.95, 0.93, 37.35], [-2.85, 1.88, 35.59], [1.91, 6.64, 35.59], [0.0, 7.59, 33.6], [-0.95, 0.93, 33.59], [-2.87, 1.88, 31.65], [1.87, 6.64, 31.66], [-0.0, 7.59, 29.6], [-0.93, 0.97, 29.72], [-2.57, 1.76, 27.75], [2.11, 6.73, 27.83], [-1.9, 3.79, 37.62], [0.96, 4.74, 37.35], [-0.95, 5.69, 35.59], [0.0, 2.84, 35.59], [-1.9, 3.79, 33.6], [0.96, 4.74, 33.59], [-0.94, 5.7, 31.65], [0.0, 2.82, 31.65], [-1.9, 3.79, 29.67], [0.91, 4.76, 29.72], [-1.25, 5.82, 27.74], [0.12, 3.14, 27.74]], "relaxed_positions_A": [[-1.9, 3.81, 7.18], [-3.81, 5.71, 8.33], [-3.81, 3.81, 9.64], [-1.91, 5.71, 9.64], [-1.91, 3.81, 10.95], [-3.81, 5.71, 12.01], [-1.9, 3.81, 14.05], [-3.81, 5.71, 15.11], [-3.81, 3.81, 16.43], [-1.9, 5.71, 16.43], [-1.9, 3.81, 17.76], [-3.81, 5.71, 18.82], [-1.9, 3.81, 20.86], [-3.81, 5.71, 21.91], [-3.8, 3.8, 23.23], [-1.91, 5.71, 23.23], [-1.9, 3.81, 24.52], [-3.83, 5.69, 25.57], [-1.9, 7.62, 7.18], [-3.81, 9.52, 8.33], [-3.81, 7.62, 9.64], [-1.91, 9.52, 9.64], [-1.91, 7.62, 10.95], [-3.81, 9.52, 12.01], [-1.9, 7.62, 14.05], [-3.81, 9.52, 15.11], [-3.81, 7.62, 16.43], [-1.9, 9.52, 16.43], [-1.9, 7.62, 17.76], [-3.81, 9.52, 18.82], [-1.9, 7.62, 20.86], [-3.81, 9.52, 21.96], [-3.81, 7.58, 23.22], [-1.87, 9.52, 23.22], [-1.91, 7.61, 24.55], [-3.81, 9.52, 25.4], [-5.71, 3.81, 7.18], [0.0, 1.91, 8.33], [-0.0, 0.0, 9.64], [-5.71, 5.71, 9.64], [-5.71, 3.81, 10.95], [0.0, 1.9, 12.01], [-5.71, 3.81, 14.05], [0.0, 1.9, 15.11], [0.0, 0.0, 16.43], [-5.71, 5.71, 16.43], [-5.71, 3.81, 17.76], [0.0, 1.9, 18.82], [-5.71, 3.81, 20.86], [0.01, 1.91, 21.91], [0.0, 0.03, 23.22], [-5.71, 5.71, 23.23], [-5.71, 3.8, 24.55], [0.02, 1.92, 25.57], [1.91, 3.81, 7.18], [0.0, 5.71, 8.33], [-0.0, 3.81, 9.64], [1.9, 5.71, 9.64], [1.9, 3.81, 10.95], [0.0, 5.71, 12.01], [1.9, 3.81, 14.05], [0.0, 5.71, 15.11], [0.0, 3.81, 16.43], [1.9, 5.71, 16.43], [1.9, 3.81, 17.76], [0.0, 5.71, 18.82], [1.9, 3.81, 20.86], [-0.0, 5.72, 21.91], [-0.0, 3.81, 23.23], [1.87, 5.71, 23.22], [1.9, 3.81, 24.55], [-0.02, 5.73, 25.57], [1.91, 7.62, 7.18], [-3.81, 1.91, 8.33], [-0.0, 7.62, 9.64], [-1.91, 1.91, 9.64], [1.9, 7.62, 10.95], [0.0, 9.52, 12.01], [1.9, 7.62, 14.05], [0.0, 9.52, 15.11], [0.0, 7.62, 16.43], [-1.9, 1.9, 16.43], [1.9, 7.62, 17.76], [0.0, 9.52, 18.82], [1.9, 7.62, 20.86], [-3.8, 1.9, 21.91], [0.0, 7.61, 23.23], [-1.9, 1.91, 23.23], [1.91, 7.62, 24.55], [0.02, 9.5, 25.57], [-3.81, 9.51, 37.67], [-4.75, 2.85, 37.4], [-6.66, 3.8, 35.64], [-1.9, 8.56, 35.64], [-3.81, 9.51, 33.65], [-4.75, 2.85, 33.64], [-6.67, 3.82, 31.72], [-1.88, 8.57, 31.72], [-3.8, 9.51, 29.82], [-4.73, 2.87, 29.8], [-6.62, 3.69, 27.94], [-2.01, 8.51, 27.94], [-5.71, 5.7, 37.67], [-2.85, 6.65, 37.4], [-4.75, 7.61, 35.64], [-3.81, 4.75, 35.64], [-5.71, 5.7, 33.65], [-2.85, 6.65, 33.64], [-4.75, 7.58, 31.72], [-3.79, 4.76, 31.7], [-5.71, 5.7, 29.73], [-2.83, 6.63, 29.8], [-4.8, 7.71, 27.94], [-3.95, 4.57, 27.86], [0.0, 7.61, 37.67], [-0.95, 0.94, 37.4], [-2.85, 1.89, 35.64], [1.91, 6.66, 35.64], [0.0, 7.61, 33.65], [-0.95, 0.94, 33.64], [-2.87, 1.91, 31.7], [1.89, 6.65, 31.72], [0.0, 7.61, 29.73], [-0.97, 0.96, 29.8], [-2.67, 1.75, 27.86], [2.02, 6.7, 27.94], [-1.9, 3.8, 37.67], [0.96, 4.75, 37.4], [-0.94, 5.7, 35.64], [0.0, 2.85, 35.64], [-1.9, 3.8, 33.65], [0.96, 4.75, 33.64], [-0.93, 5.69, 31.7], [-0.01, 2.83, 31.7], [-1.9, 3.8, 29.7], [0.93, 4.73, 29.8], [-1.13, 5.84, 27.86], [0.15, 3.03, 27.86]], "largest_force_eV_per_A": 0.057}, "run_times": ["structure search with the learned potential PET-MAD and D3 (138 atoms): 219 s on 16 vCPUs (AMD EPYC).", "r²SCAN+rVV10 potentials and edges of a bulk crystal in our DFT code (6 atoms): 4 s on 16 vCPUs (AMD EPYC).", "HSE06 band edges of a bulk crystal in our DFT code (6 atoms): 6 s on 16 vCPUs (AMD EPYC).", "r²SCAN+rVV10 relaxation of a slab in our DFT code, 5 runs (48 to 138 atoms): 59 to 381 s each on 16 vCPUs (AMD EPYC, Intel Xeon).", "r²SCAN+rVV10 single point of a slab in our DFT code, 5 runs (48 to 138 atoms): 25 to 322 s each on 16 vCPUs (AMD EPYC, Intel Xeon)."]}